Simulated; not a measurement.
{"property": "how strain changes a point defect's energies", "host": "zinc-blende ZnSe", "formula": "ZnSe", "defect": "a vacancy of Se paired with a vacancy of Zn", "symbol": "v_Se–v_Zn", "method": "Plane-wave PAW DFT, in a supercell of 256 sites with one k-point away from Γ, Gaussian smearing of 0.01 eV and no symmetry, at 0 K and without vibrations, dispersion or spin–orbit coupling. Each charge starts from its own lowest site, structure and spin, which a search of many sites, rebonded shapes and random moves had found in r²SCAN and HSE06, without strain and with an older build. Other low shapes or spins were tried again here, and any that came lower was taken. HSE06 relaxed the atoms to 0.005 eV/Å without strain, and to 0.01 at each strain of the series. DD-r²SCAN and r²SCAN each moved the atoms again, without strain. Each method has its own lattice and elastic constants, and its cutoff's middle is 390 eV in HSE06, 450 eV in DD-r²SCAN and 450 eV in r²SCAN. DD-r²SCAN is a dielectric-dependent global hybrid on r²SCAN, whose 15.6% of exact exchange is the inverse of r²SCAN's optical permittivity. G₀W₀ gives only the slope of the host's gap, on r²SCAN's orbitals and lattice and among 6×6×6 k-points. Each relaxed cell was searched for lower electronic states, with an open shell's net spin held. A strained one starts from the unstrained structure and magnetic order, so another form may come lower under strain. Dipoles come from the stress less the perfect supercell's, averaged over the defect's own symmetry. Charged formation energies have Kumagai and Oba's correction, with r²SCAN's static permittivity and its slope in the strain. Their dipoles take the band edge's own slope, in place of the program's estimated offset.", "known_error": "Against measurements, and as a share of their mean size, HSE06 missed the volumes of 12 dopants in Si, Ge, GaAs and diamond by 20% on average, the pressure shifts of 16 levels in Si, Ge, GaAs and InP by 19%, and the traceless dipoles of 6 defects in Si and diamond by 26%, with every clear sign right. Most of those levels' shifts are largely the band's own. No other host was checked, and so no oxide or nitride.", "definitions": "Strain and stress are positive in tension. The conventional cell's a lies along x and its b in the plane of x and y, and tensors are listed as xx, yy, zz, yz, xz and xy. The elastic dipole is minus the formation energy's slope in the strain, with the atoms' chemical potentials fixed. The relaxation volume is that energy's slope in the pressure, where 1 Å³ is 6.24 meV/GPa. It's the crystal's change of volume at a fixed number of sites. An atom's listed neighbours are only its nearest, and may leave out bonds that are over about a tenth longer. So these volumes and the series leave out the new site that a vacancy's atom may take elsewhere, which its formation volume and enthalpy would include. A charged defect's values depend on where its electrons go, and have the Fermi level tied to the valence band's top unless they name the conduction band. Where a strain splits either edge, dipoles and slopes take its mean, while the series takes the highest valence state and the lowest conduction one. Under biaxial strain the crystal is a film on the named plane with a free face, and under uniaxial stress a bar along the named direction with free sides, both by linear elasticity. Slopes are for the printed orientation under each equivalent plane or direction. The series takes at each sign the one that lowers the energy most, as if the defect could turn. Each charge is oriented and turned by itself, so the difference of two charges' printed slopes needn't be a level's.", "notes": ["By the search it can also take the charge +2, at which it wasn't strained.", "At a biaxial strain of -2% in HSE06, the charge +1 may have changed its form, as an atom moved 0.35 Å and its spin moved."], "host_crystal": {"space_group": "F-43m", "a_b_c_Å": {"HSE06": [5.701, 5.701, 5.701], "DD-r²SCAN": [5.664, 5.664, 5.664], "r²SCAN": [5.667, 5.667, 5.667]}, "volume_per_atom_Å3": {"HSE06": 23.16, "DD-r²SCAN": 22.71, "r²SCAN": 22.74}, "bulk_modulus_GPa": {"HSE06": 62, "DD-r²SCAN": 67, "r²SCAN": 65}, "elastic_constants_in_HSE06_GPa": {"C11": 87, "C12": 50, "C44": 40}, "band_gap_eV": {"HSE06": 2.34, "DD-r²SCAN": 2.82, "r²SCAN": 1.88}, "gap_under_pressure_meV_per_GPa": {"HSE06": 72.1, "DD-r²SCAN": 69.9, "r²SCAN": 65.6, "G₀W₀": 77.5}, "dipole_to_add_per_unit_charge_for_the_conduction_band_in_HSE06_eV": [4.5, 4.5, 4.5, 0.0, 0.0, 0.0]}, "states": [{"charge": 1, "net_spin_μB": 1, "structure_in_HSE06": {"point_group_within_0.04_Å": "m", "in_words": "A site of Zn, which in the perfect crystal has 4 neighbours at a mean 2.47 Å, is empty, with 2 Se at 2.27 Å and 1 Se at 2.61 Å from its middle. A site of Se, which in the perfect crystal has 4 neighbours at a mean 2.47 Å, is empty, with 3 Zn at 3.07 to 3.08 Å from its middle. The host's other largest moves are Zn by 0.61 Å, Zn by 0.61 Å and Zn by 0.60 Å. The largest moments, in μB, are 0.60 on Se.", "nearest_atoms_Å": ["Se 2.06 -0.60 -1.99", "Se -0.60 2.06 -1.99", "Se 2.23 2.23 0.77", "Zn -2.48 -2.48 -1.08", "Zn 1.08 -2.50 2.46", "Zn -2.50 1.08 2.46"]}, "elastic_dipole_eV": {"HSE06": [3.8, 3.8, 2.2, -0.7, -0.7, -1.2], "DD-r²SCAN": [3.6, 3.6, 1.8, -0.9, -0.9, -1.2], "r²SCAN": [2.2, 2.2, 0.6, -1.0, -1.0, -1.2]}, "relaxation_volume_Å3": {"HSE06": 8.4, "DD-r²SCAN": 7.3, "r²SCAN": 4.2}, "relaxation_volume_with_the_Fermi_level_at_the_conduction_band_Å3": {"HSE06": 20.0, "DD-r²SCAN": 18.5, "r²SCAN": 14.7}, "slopes_of_the_formation_energy": {"meV_per_%_of_biaxial_strain": {"(0 0 1)": {"HSE06": -51, "DD-r²SCAN": -51, "r²SCAN": -37}, "(0 1 0), (1 0 0)": {"HSE06": -16, "DD-r²SCAN": -12, "r²SCAN": -2}}, "meV_per_%_of_strain_under_uniaxial_stress": {"[1 1 0]": {"HSE06": -14, "DD-r²SCAN": -14, "r²SCAN": -7}, "[1 -1 0]": {"HSE06": -38, "DD-r²SCAN": -38, "r²SCAN": -31}, "[1 0 -1], [0 1 -1]": {"HSE06": -15, "DD-r²SCAN": -14, "r²SCAN": -11}, "[0 1 1], [1 0 1]": {"HSE06": -1, "DD-r²SCAN": 3, "r²SCAN": 9}}}}, {"charge": 0, "net_spin_μB": 0, "structure_in_HSE06": {"point_group_within_0.04_Å": "3m", "in_words": "A site of Zn, which in the perfect crystal has 4 neighbours at a mean 2.47 Å, is empty, with 3 Se at 2.30 Å from its middle. A site of Se, which in the perfect crystal has 4 neighbours at a mean 2.47 Å, is empty, with 3 Zn at 3.07 Å from its middle. The host's other largest moves are Zn by 0.60 Å, Zn by 0.60 Å and Zn by 0.60 Å.", "nearest_atoms_Å": ["Se 2.04 2.04 0.63", "Se 2.04 -0.63 -2.04", "Se -0.63 2.04 -2.04", "Zn 1.09 -2.46 2.46", "Zn -2.46 -2.46 -1.10", "Zn -2.46 1.10 2.46"]}, "elastic_dipole_eV": {"HSE06": [1.2, 1.2, 1.2, 0.8, 0.8, -0.8], "DD-r²SCAN": [1.0, 1.0, 1.0, 0.8, 0.8, -0.8], "r²SCAN": [0.8, 0.8, 0.8, 0.8, 0.8, -0.8]}, "relaxation_volume_Å3": {"HSE06": 3.1, "DD-r²SCAN": 2.5, "r²SCAN": 2.1}, "slopes_of_the_formation_energy": {"meV_per_%_of_biaxial_strain": {"(0 0 1), (0 1 0), (1 0 0)": {"HSE06": -10, "DD-r²SCAN": -9, "r²SCAN": -7}}, "meV_per_%_of_strain_under_uniaxial_stress": {"[1 1 0], [1 0 -1], [0 1 -1]": {"HSE06": 3, "DD-r²SCAN": 4, "r²SCAN": 4}, "[1 -1 0], [0 1 1], [1 0 1]": {"HSE06": -13, "DD-r²SCAN": -12, "r²SCAN": -11}}}}, {"charge": -2, "net_spin_μB": 0, "structure_in_HSE06": {"point_group_within_0.04_Å": "3m", "in_words": "A site of Zn, which in the perfect crystal has 4 neighbours at a mean 2.47 Å, is empty, with 3 Se at 2.31 Å from its middle. A site of Se, which in the perfect crystal has 4 neighbours at a mean 2.47 Å, is empty, with 3 Zn at 1.87 to 1.88 Å from its middle. The host's other largest moves are Zn by 0.62 Å, Zn by 0.61 Å and Zn by 0.61 Å.", "nearest_atoms_Å": ["Zn 0.24 -1.85 1.85", "Zn -1.85 -1.85 -0.25", "Zn -1.85 0.25 1.85", "Se 2.05 2.05 0.61", "Se 2.05 -0.61 -2.05", "Se -0.61 2.05 -2.05"]}, "elastic_dipole_eV": {"HSE06": [-14.7, -14.7, -14.7, -2.4, -2.4, 2.4], "DD-r²SCAN": [-16.2, -16.2, -16.2, -2.4, -2.4, 2.4], "r²SCAN": [-16.4, -16.4, -16.4, -2.4, -2.4, 2.4]}, "relaxation_volume_Å3": {"HSE06": -37.8, "DD-r²SCAN": -38.7, "r²SCAN": -40.3}, "relaxation_volume_with_the_Fermi_level_at_the_conduction_band_Å3": {"HSE06": -60.9, "DD-r²SCAN": -61.1, "r²SCAN": -61.3}, "slopes_of_the_formation_energy": {"meV_per_%_of_biaxial_strain": {"(0 0 1), (0 1 0), (1 0 0)": {"HSE06": 125, "DD-r²SCAN": 133, "r²SCAN": 136}}, "meV_per_%_of_strain_under_uniaxial_stress": {"[1 1 0], [1 0 -1], [0 1 -1]": {"HSE06": 39, "DD-r²SCAN": 43, "r²SCAN": 44}, "[1 -1 0], [0 1 1], [1 0 1]": {"HSE06": 86, "DD-r²SCAN": 91, "r²SCAN": 92}}}}], "levels": [{"transition": "(+1/0)", "notes": ["In r²SCAN it lies outside the gap."], "above_the_valence_band_eV": {"HSE06": 0.09, "DD-r²SCAN": 0.21, "r²SCAN": -0.08}, "growth_of_its_distance_from_the_valence_band_meV_per_GPa": {"HSE06": -33, "DD-r²SCAN": -30, "r²SCAN": -13}, "growth_of_its_distance_from_the_conduction_band_meV_per_GPa": {"HSE06": 105, "DD-r²SCAN": 100, "r²SCAN": 79}}, {"transition": "(0/-2)", "above_the_valence_band_eV": {"HSE06": 2.17, "DD-r²SCAN": 2.22, "r²SCAN": 1.64}, "growth_of_its_distance_from_the_valence_band_meV_per_GPa": {"HSE06": -128, "DD-r²SCAN": -129, "r²SCAN": -132}, "growth_of_its_distance_from_the_conduction_band_meV_per_GPa": {"HSE06": 200, "DD-r²SCAN": 199, "r²SCAN": 198}}], "agreement_of_the_methods": "Each of the defect's volumes and slopes has 3 methods. Of the 20 that aren't close to zero, they differ on the sign of 1 (the uniaxial slope for the charge +1 on [0 1 1]), and their range is a median 26% of the largest size. They agree on the order of the charges' volumes. ", "series_in_HSE06": {"hydrostatic_pressure": {"volume_change_%": [-1.5, 0.0, 1.5], "pressure_GPa": [0.97, 0.0, -0.9], "band_gap_eV": [2.405, 2.338, 2.271], "charge_+1": {"change_in_formation_energy_meV": [38, 0, -59], "the_same_at_the_conduction_band_meV": [106, 0, -125], "mean_distance_from_an_empty_site_of_Zn_to_its_neighbours_Å": [2.318, 2.382, 2.44], "mean_distance_from_an_empty_site_of_Se_to_its_neighbours_Å": [3.041, 3.075, 3.106]}, "charge_0": {"change_in_formation_energy_meV": [10, 0, -27], "mean_distance_from_an_empty_site_of_Zn_to_its_neighbours_Å": [2.259, 2.303, 2.348], "mean_distance_from_an_empty_site_of_Se_to_its_neighbours_Å": [3.037, 3.067, 3.101]}, "charge_-2": {"change_in_formation_energy_meV": [-238, 0, 206], "mean_distance_from_an_empty_site_of_Zn_to_its_neighbours_Å": [2.27, 2.311, 2.353], "mean_distance_from_an_empty_site_of_Se_to_its_neighbours_Å": [1.838, 1.872, 1.907]}, "(+1/0)_above_the_valence_band_eV": [0.064, 0.093, 0.125], "(0/-2)_above_the_valence_band_eV": [2.049, 2.173, 2.289], "notes": ["At +1.5%, (0/-2) lies in the conduction band, so the charge -2 isn't stable in the gap there, though the supercell holds it."]}, "biaxial_strain_on_(0 0 1)_unless_another_is_named": {"strain_%": [-2.0, -1.0, 0.0, 1.0, 2.0], "stress_GPa": [-1.68, -0.82, 0.0, 0.77, 1.49], "volume_change_per_unit_strain": 0.85, "band_gap_eV": [2.349, 2.346, 2.338, 2.247, 2.16], "rise_of_the_valence_top_beyond_its_mean_slope_meV": [60, 28, 0, 51, 98], "what_spin–orbit_coupling_would_add_to_that_rise_meV": [1, 0, 0, -23, -39], "charge_+1": {"plane": ["(0 1 0)", "(0 1 0)", null, "(0 0 1)", "(0 0 1)"], "change_in_formation_energy_meV": [0, 26, 0, -9, -38], "the_same_at_the_conduction_band_meV": [12, 34, 0, -99, -216], "mean_distance_from_an_empty_site_of_Zn_to_its_neighbours_Å": [2.26, 2.332, 2.382, 2.407, 2.441], "mean_distance_from_an_empty_site_of_Se_to_its_neighbours_Å": [3.036, 3.056, 3.075, 3.093, 3.112]}, "charge_0": {"change_in_formation_energy_meV": [-21, 0, 0, -20, -58], "mean_distance_from_an_empty_site_of_Zn_to_its_neighbours_Å": [2.256, 2.28, 2.303, 2.328, 2.355], "mean_distance_from_an_empty_site_of_Se_to_its_neighbours_Å": [3.032, 3.051, 3.067, 3.088, 3.109]}, "charge_-2": {"change_in_formation_energy_meV": [-414, -193, 0, 12, 13], "mean_distance_from_an_empty_site_of_Zn_to_its_neighbours_Å": [2.266, 2.288, 2.311, 2.336, 2.361], "mean_distance_from_an_empty_site_of_Se_to_its_neighbours_Å": [1.839, 1.854, 1.872, 1.893, 1.921]}, "(+1/0)_above_the_valence_band_eV": [0.071, 0.067, 0.093, 0.082, 0.073], "(0/-2)_above_the_valence_band_eV": [1.976, 2.076, 2.173, 2.189, 2.208], "notes": ["At +2%, (0/-2) lies in the conduction band, so the charge -2 isn't stable in the gap there, though the supercell holds it."]}, "uniaxial_stress_along_[1 1 0]_unless_another_is_named": {"strain_%": [-1.0, 0.0, 1.0], "stress_GPa": [-0.81, 0.0, 0.78], "volume_change_per_unit_strain": 0.43, "band_gap_eV": [2.31, 2.338, 2.292], "rise_of_the_valence_top_beyond_its_mean_slope_meV": [45, 0, 26], "what_spin–orbit_coupling_would_add_to_that_rise_meV": [-20, 0, -5], "charge_+1": {"direction": ["[0 1 1]", null, "[1 -1 0]"], "change_in_formation_energy_meV": [32, 0, -17], "the_same_at_the_conduction_band_meV": [5, 0, -63], "mean_distance_from_an_empty_site_of_Zn_to_its_neighbours_Å": [2.344, 2.382, 2.396], "mean_distance_from_an_empty_site_of_Se_to_its_neighbours_Å": [3.062, 3.075, 3.088]}, "charge_0": {"direction": ["[1 1 0]", null, "[1 -1 0]"], "change_in_formation_energy_meV": [-7, 0, -18], "mean_distance_from_an_empty_site_of_Zn_to_its_neighbours_Å": [2.293, 2.303, 2.319], "mean_distance_from_an_empty_site_of_Se_to_its_neighbours_Å": [3.064, 3.067, 3.082]}, "charge_-2": {"direction": ["[1 -1 0]", null, "[1 1 0]"], "change_in_formation_energy_meV": [-181, 0, -16], "mean_distance_from_an_empty_site_of_Zn_to_its_neighbours_Å": [2.298, 2.311, 2.321], "mean_distance_from_an_empty_site_of_Se_to_its_neighbours_Å": [1.865, 1.872, 1.883]}, "(+1/0)_above_the_valence_band_eV": [0.054, 0.093, 0.092], "(0/-2)_above_the_valence_band_eV": [2.085, 2.173, 2.174]}}, "run_times": ["r²SCAN relaxation and search for lower states of the perfect supercell, in the DFT code (256 atoms): 343 s on 32 vCPUs (Intel Xeon).", "r²SCAN relaxation, in the DFT code, 2 runs (254 atoms): 485 to 636 s each on 32 vCPUs (AMD EPYC 9755).", "HSE06 relaxation and search for lower states of the perfect supercell, in the DFT code (256 atoms): 89 s on one H100.", "HSE06 relaxation and search for lower states, in the DFT code, 3 runs (254 atoms): 98 to 105 s each on one H100.", "HSE06 relaxations and searches for lower states under strain of the perfect supercell, in the DFT code, 6 runs (256 atoms): 170 to 333 s each on one H100.", "HSE06 relaxations and searches for lower states under strain, in the DFT code, 3 runs (254 atoms): 706 to 778 s each on one H100.", "r²SCAN relaxation, in the DFT code, 4 runs (254 atoms): 332 to 1,070 s each on 16 vCPUs (AMD EPYC 9755, Intel Xeon 6975P-C, Intel Xeon Platinum 8488C).", "DD-r²SCAN relaxation and search for lower states of the perfect supercell, in the DFT code (256 atoms): 132 s on one H100.", "DD-r²SCAN relaxation and search for lower states, in the DFT code, 3 runs (254 atoms): 149 to 154 s each on one H100.", "r²SCAN relaxation and search for lower states, in the DFT code, 3 runs (254 atoms): 543 to 917 s each on 32 vCPUs (AMD EPYC 9755, Intel Xeon 6975P-C)."]}